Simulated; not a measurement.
{"material": "Pnma Ir₂Si(010) on Pnma NaMgF₃(001)", "family": "metals on semiconductors and insulators", "design": {"substrate": "NaMgF3", "film": "Ir2Si", "fit": 1}, "method": "One abrupt interface between two stoichiometric slabs in vacuum, at 0 K, with the film strained to the substrate. Indices are on the axes of each space group's standard setting. Each crystal was relaxed beforehand in r²SCAN+rVV10 in VASP. The learned potential PET-MAD ranked its faces and endings, and with D3 chose the arrangement, and but for magnetic metals and some other magnets set the film's thinning and inner displacements and each slab's far face, which DFT holds as they are. r²SCAN+rVV10 in our DFT code (PAW, 480 eV, dipole correction) relaxed up to 6 Å on each side of the interface, and the same atoms of each slab alone, for up to three pairs of endings. The values are those of the pair with the highest work of separation less the cost of its two cuts, which is the potential's less what the bare slabs gain in DFT. Band edges are those of the unstrained bulk crystals in HSE06, plus any spin–orbit shift from r²SCAN in VASP, lined up by the atoms' potentials in each slab's middle, and followed to the interface along any field there.", "check_against_measurements": {"summary": "The barriers were compared with published measurements on 249 pairs, whatever face was measured and with a pair's two barriers related by its measured gap, and were 0.45 eV off for electrons and 0.53 for holes (root mean square), with the largest misses on wide gaps. Their differences between two substrates under one metal beat predicting none, though for electrons only narrowly without the gaps of over 5 eV, but those between two metals on one substrate didn't: they were 0.44 eV off against 0.38, though 70% of those measured at 0.2 eV or more had the right sign. The works were compared with those of 62 pairs, mostly from liquid drops on ceramics or glass and then raised by 28% (the median by which the solid metals' calculated surface energies exceed their liquids' measured surface tensions), and were 0.76 J/m² too high on average, most of all on nitrides, SiC and diamond, and their differences were worse than predicting none (1.04 against 0.54 J/m²). The dipole is unchecked. Where two metals' barriers were calculated to differ by 0.65 eV or more, the measured difference was typically a third of that, so a ranking of metals is the calculation's, and may not hold in real contacts. The 25 electron barriers that were calculated at 0.6 eV or less, with 1.5 eV or more for holes, were 0.5 eV too low on average. About a fifth of the library was added after this comparison: most of its magnets, ordered alloys and semimetals, every crystal of over 24 atoms, and those with Pr, Nd or a noble gas. Eleven electron barriers with those metals, seven of them Cr's, were then 0.77 eV off, or 0.43 without Cr on BN, which was 2.2 eV too low. Three more were stopped unfinished.", "properties": {"electron barrier": {"bar": "missed, with an error in a change of substrate of 0.63 eV, against a bar of 0.40 and 1.31 for predicting no change", "least_change_taken_as_resolved": "0.65 eV"}, "hole barrier": {"bar": "missed, with an error in a change of substrate of 0.80 eV, against a bar of 0.40 and 1.71 for predicting no change", "least_change_taken_as_resolved": "0.8 eV"}}, "failed": {"a barrier's change between two metals on one substrate": "an error of 0.44 eV, against a bar of 0.40 and 0.38 for predicting no change", "work of separation": "an error in a change of 1.04 J/m², against a bar of 0.45 and 0.54 for predicting no change"}}, "known_limit": "Against measurements of liquid metals on crystals with a gap, this method's works of separation did worse than predicting no change. They are those of ideal, clean faces, and can be many times the measured ones, above all on diamond, SiC and nitrides.", "warnings": ["Nothing tests how far the two crystals would react in time, or whether this interface could be grown. Other faces, endings or oxygen contents can give very different values."], "substrate": {"formula": "NaMgF3", "space_group": "Pnma", "lattice_lengths_A": [5.442, 7.553, 5.269], "face": "(001)", "cells_in_the_ending": 1, "outer_planes_before_relaxing": "F₂, F at 0.5 Å, Na₂Mg₂ at 1.0 Å, F at 1.6 Å", "on_the_relaxed_bare_face": "each element's outermost atom lies at a depth of 0.0 Å for F, 0.5 Å for Na and 0.9 Å for Mg", "hse06_gap_eV": 9.61, "r2scan_rvv10_gap_without_spin_orbit_coupling_eV": 8.16, "spin_orbit_coupling_included": false, "bare_ionisation_energy_eV": 10.26, "bare_electron_affinity_eV": 0.65}, "film": {"formula": "Ir2Si", "space_group": "Pnma", "lattice_lengths_A": [5.265, 3.976, 7.646], "face": "(010)", "cells_in_the_ending": 1, "outer_planes_before_relaxing": "Ir₄Si₂, Ir₄Si₂ at 2.0 Å", "on_the_relaxed_bare_face": "each element's outermost atom lies at a depth of 0.0 Å for Si and 0.1 Å for Ir", "note": "The lattice lengths are the unstrained crystal's, and the bare levels the strained film's.", "bare_work_function_eV": 5.23}, "fit": "1 cell of Ir₂Si(010) on 1 of NaMgF₃(001), with [100] along [100], in 41.1 Å² and 106 atoms; the film is strained by +3.4% and −1.2% in the plane and −0.9% along its normal", "values": {"electron_barrier_eV": 3.62, "hole_barrier_eV": 5.99, "work_of_separation_J_per_m2": 0.65, "shortest_distance_across_A": 1.83, "interface_dipole_eV": 0.97}, "standard_errors": {}, "definitions": {"electron_barrier_eV": "The substrate's conduction edge less the Fermi level.", "hole_barrier_eV": "The Fermi level less the substrate's valence edge.", "work_of_separation_J_per_m2": "The energy to part the interface into two relaxed slabs, with the film still strained.", "shortest_distance_across_A": "The shortest distance between an atom of the substrate and one of the film.", "interface_dipole_eV": "How far joining raises the film's levels against the substrate's, from where a common vacuum level puts them."}, "search": ["the learned potential PET-MAD, with D3's dispersion, relaxed 32 placings, and has a work of separation of 0.67 J/m² for this one", "NaMgF₃ ends, before relaxing and in one cell of its face, in F₂, F at 0.5 Å, Na₂Mg₂ at 1.0 Å, F at 1.6 Å", "Ir₂Si ends, before relaxing and in one cell of its face, in Ir₄Si₂, Ir₄Si₂ at 2.0 Å"], "other_endings": [], "bonding": "shortest distance across 1.83 Å (Si–F, the film's atom first); contacts within 1.17 times their covalent radii and 0.7 Å of both atoms' shortest: Si–F 2.4 per nm² at 1.83 Å, Ir–F 2.4 per nm² at 2.27 Å, Ir–Na 2.4 per nm² at 2.99 Å, Ir–Mg 2.4 per nm² at 3.17 Å", "structure": {"cell_A": [[5.442, 0.0, 0.0], [0.0, 7.553, 0.0], [0.0, 0.0, 43.2]], "symbols": "F F F Na Mg Mg Na F F F F F F Na Mg Mg Na F F F F F F Na Mg Mg Na F F F F F F Na Mg Mg Na F F F F F F Na Mg Mg Na F F F F F F Na Mg Mg Na F F F F F F Na Mg Mg Na F F F Ir Ir Ir Ir Si Si Ir Ir Ir Ir Si Si Ir Ir Ir Ir Si Si Ir Ir Ir Ir Si Si Ir Ir Ir Ir Si Si Ir Ir Ir Ir Si Si", "substrate_atoms": 70, "positions_from_the_learned_potential_A": [[1.72, 3.71, 6.81], [1.72, 0.08, 6.81], [5.17, 5.67, 7.14], [2.77, 1.89, 7.58], [0.09, 7.49, 7.76], [0.09, 3.84, 7.76], [2.76, 5.67, 7.31], [5.14, 1.89, 7.73], [3.81, 4.05, 8.72], [3.81, 7.28, 8.72], [0.99, 4.09, 9.43], [0.99, 7.24, 9.43], [2.5, 1.89, 9.83], [5.12, 5.67, 10.35], [2.7, 0.0, 10.35], [2.7, 3.78, 10.35], [0.24, 1.89, 10.43], [2.88, 5.67, 10.84], [4.32, 3.4, 11.43], [4.32, 0.38, 11.43], [1.62, 3.4, 11.97], [1.62, 0.38, 11.97], [0.17, 5.66, 12.51], [3.02, 1.89, 12.95], [0.0, 0.0, 13.02], [0.0, 3.78, 13.02], [2.43, 5.66, 13.09], [5.27, 1.89, 13.53], [3.82, 4.16, 14.07], [3.82, 7.17, 14.07], [1.1, 4.16, 14.61], [1.1, 7.17, 14.61], [2.55, 1.89, 15.15], [5.15, 5.66, 15.58], [2.72, 0.0, 15.66], [2.72, 3.78, 15.66], [0.3, 1.89, 15.73], [2.89, 5.66, 16.16], [4.34, 3.4, 16.7], [4.34, 0.38, 16.7], [1.62, 3.4, 17.24], [1.62, 0.38, 17.24], [0.17, 5.66, 17.78], [3.02, 1.89, 18.22], [0.0, 0.0, 18.29], [0.0, 3.78, 18.29], [2.43, 5.66, 18.36], [5.27, 1.89, 18.8], [3.81, 4.14, 19.33], [3.82, 7.18, 19.35], [1.09, 4.14, 19.91], [1.1, 7.2, 19.92], [2.55, 1.88, 20.5], [5.16, 5.67, 20.87], [2.74, 7.55, 20.95], [2.72, 3.77, 20.93], [0.25, 1.87, 20.97], [2.88, 5.66, 21.41], [4.38, 3.46, 21.92], [4.42, 0.28, 21.97], [1.63, 3.46, 22.61], [1.71, 0.31, 22.64], [0.24, 5.66, 23.23], [2.92, 1.94, 23.67], [0.04, 0.01, 23.61], [5.38, 3.76, 23.56], [2.45, 5.66, 23.55], [5.24, 1.89, 23.94], [3.68, 4.1, 24.4], [3.76, 7.15, 24.49], [0.02, 5.5, 36.26], [2.74, 6.29, 36.26], [4.74, 0.78, 36.3], [2.02, 3.46, 36.3], [4.46, 3.29, 36.39], [1.74, 0.94, 36.39], [0.27, 2.45, 34.37], [2.99, 1.78, 34.38], [1.04, 7.29, 34.34], [3.76, 4.5, 34.35], [1.32, 4.77, 34.42], [4.04, 7.01, 34.42], [0.0, 5.53, 32.43], [2.73, 6.26, 32.43], [4.69, 0.76, 32.42], [1.97, 3.48, 32.42], [4.44, 3.22, 32.41], [1.72, 1.02, 32.41], [0.28, 2.48, 30.44], [3.0, 1.77, 30.44], [1.05, 7.24, 30.46], [3.77, 4.52, 30.45], [1.29, 4.81, 30.48], [4.02, 6.99, 30.45], [0.0, 5.58, 28.49], [2.77, 6.24, 28.47], [4.72, 0.73, 28.53], [1.93, 3.57, 28.56], [4.4, 3.23, 28.43], [1.69, 0.98, 28.5], [0.34, 2.56, 26.58], [2.96, 1.75, 26.7], [0.97, 7.27, 26.55], [3.76, 4.61, 26.55], [1.29, 4.8, 26.52], [3.99, 7.15, 26.31]], "relaxed_positions_A": [[1.72, 3.71, 6.81], [1.72, 0.08, 6.81], [5.17, 5.67, 7.14], [2.77, 1.89, 7.58], [0.09, 7.49, 7.76], [0.09, 3.84, 7.76], [2.76, 5.67, 7.31], [5.14, 1.89, 7.73], [3.81, 4.05, 8.72], [3.81, 7.28, 8.72], [0.99, 4.09, 9.43], [0.99, 7.24, 9.43], [2.5, 1.89, 9.83], [5.12, 5.67, 10.35], [2.7, 0.0, 10.35], [2.7, 3.78, 10.35], [0.24, 1.89, 10.43], [2.88, 5.67, 10.84], [4.32, 3.4, 11.43], [4.32, 0.38, 11.43], [1.62, 3.4, 11.97], [1.62, 0.38, 11.97], [0.17, 5.66, 12.51], [3.02, 1.89, 12.95], [0.0, 0.0, 13.02], [0.0, 3.78, 13.02], [2.43, 5.66, 13.09], [5.27, 1.89, 13.53], [3.82, 4.16, 14.07], [3.82, 7.17, 14.07], [1.1, 4.16, 14.61], [1.1, 7.17, 14.61], [2.55, 1.89, 15.15], [5.15, 5.66, 15.58], [2.72, 0.0, 15.66], [2.72, 3.78, 15.66], [0.3, 1.89, 15.73], [2.89, 5.66, 16.16], [4.34, 3.4, 16.7], [4.34, 0.38, 16.7], [1.62, 3.4, 17.24], [1.62, 0.38, 17.24], [0.17, 5.66, 17.78], [3.02, 1.89, 18.22], [0.0, 0.0, 18.29], [0.0, 3.78, 18.29], [2.43, 5.66, 18.36], [5.27, 1.89, 18.8], [3.79, 4.14, 19.3], [3.81, 7.19, 19.32], [1.09, 4.14, 19.89], [1.1, 7.2, 19.91], [2.56, 1.88, 20.48], [5.17, 5.66, 20.9], [2.75, 7.55, 20.95], [2.72, 3.77, 20.92], [0.27, 1.86, 21.01], [2.87, 5.66, 21.39], [4.43, 3.51, 21.85], [4.44, 0.21, 21.94], [1.65, 3.44, 22.59], [1.73, 0.32, 22.65], [0.28, 5.66, 23.23], [2.88, 1.96, 23.79], [0.05, 0.01, 23.61], [5.39, 3.76, 23.53], [2.49, 5.67, 23.54], [5.21, 1.88, 23.84], [3.71, 4.13, 24.39], [3.79, 7.13, 24.55], [0.03, 5.5, 36.34], [2.75, 6.29, 36.34], [4.74, 0.78, 36.38], [2.02, 3.46, 36.38], [4.47, 3.3, 36.47], [1.75, 0.94, 36.47], [0.28, 2.46, 34.45], [3.0, 1.79, 34.46], [1.05, 7.3, 34.42], [3.77, 4.5, 34.43], [1.33, 4.78, 34.49], [4.05, 7.02, 34.49], [0.01, 5.54, 32.51], [2.73, 6.26, 32.51], [4.7, 0.76, 32.5], [1.98, 3.49, 32.5], [4.45, 3.22, 32.49], [1.72, 1.02, 32.49], [0.28, 2.51, 30.51], [3.0, 1.75, 30.52], [1.04, 7.23, 30.53], [3.77, 4.56, 30.53], [1.32, 4.82, 30.54], [4.04, 7.0, 30.52], [0.01, 5.54, 28.54], [2.77, 6.28, 28.53], [4.71, 0.76, 28.6], [1.96, 3.54, 28.61], [4.38, 3.23, 28.51], [1.65, 1.03, 28.59], [0.26, 2.55, 26.65], [2.92, 1.72, 26.76], [0.95, 7.27, 26.64], [3.68, 4.59, 26.61], [1.26, 4.76, 26.57], [4.0, 7.15, 26.37]], "largest_force_eV_per_A": 0.011}, "run_times": ["structure search with the learned potential PET-MAD and D3 (106 atoms): 267 s on 16 vCPUs (Intel Xeon).", "r²SCAN+rVV10 potentials and edges of a bulk crystal in our DFT code (20 atoms): 5 s on 16 vCPUs (AMD EPYC).", "HSE06 band edges of a bulk crystal in our DFT code (20 atoms): 13 s on 16 vCPUs (AMD EPYC).", "r²SCAN+rVV10 relaxation of a slab in our DFT code, 3 runs (36 to 106 atoms): 70 to 351 s each on 16 vCPUs (Intel Xeon).", "r²SCAN+rVV10 single point of a slab in our DFT code, 3 runs (36 to 106 atoms): 58 to 194 s each on 16 vCPUs (Intel Xeon)."]}